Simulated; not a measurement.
{"subject": "a clean grain boundary", "material": "CoSi2 (fluorite)", "boundary": "Σ3 (55-1)/(117)[1-10] asymmetric tilt boundary", "method": "Plane-wave PAW DFT in our DFT code, at 0 K, without vibrations or spin–orbit coupling. The cell is a periodic bicrystal of 105 atoms, with two equivalent boundaries about 13 Å apart. r²SCAN relaxed its atoms (to 0.01 eV/Å, from a shaken start in place of the program's test for saddles) and its third vector, with the other two held at r²SCAN's bulk lattice. The boundary's energy is the bicrystal's excess over the perfect crystal, on the same k-points in the plane. The work of separation is the energy to part one boundary into two faces in the same repeat, so it has no plastic work and no larger reconstruction. The faces are as the cut leaves them, and may keep part of the boundary. They may also be rough, or rebuild within that repeat as they relax. r²SCAN relaxed the faces on a coarser mesh, and their energy is on the bicrystal's. The values in PBEsol and RPBE are single points on r²SCAN's structures, scaled evenly to each method's own bulk volume. The bicrystal's mesh has 72 k-points, a Gaussian smearing of 0.15 eV is extrapolated to none, and the smooth cutoff's middle is 510 eV in r²SCAN, 450 eV in PBEsol and 450 eV in RPBE. The search for lower electronic states was on for these energies.", "search": "Potentials only proposed the structures. 2,469 trials, many with annealing, varied the grains' slide and the boundary's number of atoms, in repeats of up to 2 coincidence cells, at the crystal's own composition. Most ran on the learned potential NEP89, and the learned potential PET-MAD ranked the best. The first two searches, which were independent, did not end on the same energy. r²SCAN relaxed 5 candidates, and this is the lowest that ended soundly, or the simplest within 0.003 J/m² plus 0.7% of it. The cut is the weaker in r²SCAN of the two weakest that the potential found in 741 trials, in the boundary's own repeat and a larger one. It tried flat and wavy cuts, and others from annealing which side each atom goes to, on a fitted count of broken bonds.", "lab_check": "Our energies of conducting compounds' boundaries have no lab check, as we found no usable measurement.", "our_tests": "These are of samples from all our crystals. Of 62 boundaries searched again, about three times as long and from other seeds, 4 fell by 3 to 5% in energy and no other by over 1%. In 30, grains 1.7 times as thick changed the energy by 1.3% on average (at most 6.5%), and the excess volume by 0.03 Å (10% of its mean). Relaxing 13 again, with no symmetry and the program's own tolerances and test for saddles, left 12 within 0.5%, while one grain of the other transformed. On six, VASP's r²SCAN was within 3% of our DFT code's in the work of separation, and in the energy within 4%, or 0.003 J/m² for a twin of 0.02.", "doubts": ["Its work of separation is an upper bound, as a larger repeat or a further search may find a weaker cut.", "Some of these results are doubtful; see the notes after them."], "geometry": {"disorientation_deg": 60, "lower_grain's_directions": {"x": "[1-10]", "y": "[-1 -1 -10]"}, "r²SCAN_lattice_constants_A": [5.316, 5.316, 5.316], "in_series": ["the misorientation of the (111) twin, on other planes through [1-10], at 43.3° (the plane's inclination to (111))"]}, "boundary_energy_J_m2": {"r²SCAN": 1.213, "PBEsol": 1.111, "RPBE": 0.999}, "work_of_separation_J_m2": {"r²SCAN": 3.14, "PBEsol": 3.33, "RPBE": 2.48}, "agreement": "The methods agree on the sign of the boundary's energy, and span 18% of r²SCAN's value. The methods agree on the sign of the work of separation, and span 27% of r²SCAN's value.", "r²SCAN_plain_faces": {"about": "r²SCAN relaxed the perfect crystal's slab, 14 Å thick or more and in its smallest repeat, at the flat cut on this plane that the potential found weakest. Where the grains' planes differ, it's the mean of their two slabs. The work to those faces is the work of that cleaving less the boundary's energy.", "work_of_cleaving_the_perfect_crystal_J_m2": 4.4, "work_of_separation_to_those_faces_J_m2": 3.19}, "r²SCAN_form": {"about": "A bond joins unlike atoms within 2.88 Å, so any between like atoms go uncounted. An atom is disturbed if its nearest shells, of twelve or more atoms, lie, as a root mean square, over a tenth of the shortest bond from their places in either grain. A hole's radius is the distance from its middle to the nearest nucleus. Counts are for one boundary.", "excess_volume_A3_per_A2": 0.23, "repeat_in_coincidence_cells": 1, "repeat's_area_A2": 50.4, "the_boundary's_plane_is": "no mirror or glide plane", "disturbed_atoms_per_nm2": 53.5, "net_bonds_missing_per_nm2": 4.0, "bonds_cut_in_separation_per_nm2": 27.8, "shortest_distances_A": {"bicrystal": {"Co–Co": 2.48, "Co–Si": 2.14, "Si–Si": 2.49}, "bulk": {"Co–Co": 3.76, "Co–Si": 2.3, "Si–Si": 2.66}}, "roomiest_hole's_radius_A": {"bicrystal": 2.32, "bulk": 2.3}}, "r²SCAN_sites": {"about": "The 12 most disturbed of the boundary's unlike sites, and then the bulk's.", "columns": ["element", "height_over_the_boundary_A", "in_each_repeat", "bonds", "shortest_bond_A", "mean_bond_A", "voronoi_volume_A3", "bader_charge_e"], "rows": [["Co", -0.05, 1, 8, 2.28, 2.37, 10.7, -0.67], ["Si", -0.43, 1, 5, 2.18, 2.33, 11.8, 0.48], ["Si", 0.55, 1, 3, 2.14, 2.21, 15.0, 0.47], ["Co", -1.12, 1, 7, 2.14, 2.3, 10.9, -0.92], ["Co", -0.01, 1, 9, 2.31, 2.45, 11.8, -0.7], ["Si", -1.34, 1, 3, 2.26, 2.29, 14.5, 0.41], ["Si", -0.41, 1, 5, 2.4, 2.48, 15.8, 0.27], ["Si", -0.55, 1, 3, 2.21, 2.32, 14.9, 0.22], ["Co", 1.2, 1, 7, 2.23, 2.36, 12.2, -0.7], ["Si", 0.76, 1, 3, 2.3, 2.32, 14.6, 0.36], ["Co", -1.91, 1, 7, 2.18, 2.29, 11.2, -1.07], ["Si", 1.77, 1, 4, 2.26, 2.46, 13.8, 0.3], ["Co", "bulk", null, 8, 2.3, 2.3, 10.6, -1.16], ["Si", "bulk", null, 4, 2.3, 2.3, 13.5, 0.58]]}, "r²SCAN_other_forms": [{"repeat_in_coincidence_cells": 1, "boundary_energy_J_m2": 1.221, "excess_volume_A3_per_A2": 0.09}, {"repeat_in_coincidence_cells": 2, "boundary_energy_J_m2": 1.262, "excess_volume_A3_per_A2": 0.26}], "r²SCAN_structure": {"about": "The relaxed bicrystal, in Cartesian Å. One boundary lies at z = 13.26, and the other at about -1.", "cell": [[3.759, 0.0, 0.0], [1.879, 13.421, 0.0], [-1.879, -2.14, 26.518]], "atoms": ["Co 3.76 11.53 0.25", "Si 1.88 12.85 0.47", "Si 3.76 2.08 0.93", "Co 1.88 3.44 1.04", "Si 3.76 4.75 1.27", "Si 3.76 7.35 1.43", "Co 1.88 8.69 1.63", "Si 3.76 10.00 1.93", "Si 3.76 12.56 2.29", "Co 0.00 0.48 2.46", "Si 1.88 1.82 2.69", "Si 1.88 4.48 3.08", "Co 3.76 5.84 3.18", "Si 1.88 7.15 3.37", "Si 1.88 9.72 3.72", "Co 3.76 11.03 3.99", "Si 1.88 12.34 4.16", "Si 0.00 1.57 4.52", "Co 1.88 2.91 4.70", "Si 3.76 4.24 4.89", "Si 3.76 6.84 5.26", "Co 1.88 8.15 5.44", "Si 3.76 9.46 5.64", "Si 3.76 12.10 6.02", "Co 0.00 0.00 6.19", "Si 1.88 1.32 6.37", "Si 1.88 3.96 6.74", "Co 3.76 5.27 6.95", "Si 1.88 6.58 7.13", "Si 1.88 9.19 7.50", "Co 3.76 10.52 7.68", "Si 1.88 11.85 7.86", "Si 0.00 1.08 8.22", "Co 1.88 2.39 8.40", "Si 3.76 3.70 8.66", "Si 3.76 6.27 9.01", "Co 1.88 7.58 9.21", "Si 3.76 8.94 9.31", "Si 3.76 11.60 9.69", "Co 0.00 -0.48 9.92", "Si 1.88 0.86 10.09", "Si 1.88 3.42 10.46", "Co 3.76 4.74 10.76", "Si 1.88 6.07 10.96", "Si 1.88 8.67 11.12", "Co 3.76 9.98 11.35", "Si 1.88 11.35 11.46", "Si 0.00 0.58 11.92", "Co 1.88 1.89 12.14", "Si 3.76 5.76 12.71", "Si 3.76 8.38 12.83", "Si 0.00 3.21 12.85", "Co 1.88 9.87 13.21", "Co 1.88 7.11 13.25", "Si 1.88 0.56 13.81", "Si 1.88 12.09 14.02", "Co 1.88 2.78 14.45", "Si 3.76 10.31 14.57", "Si 3.76 6.74 15.03", "Si 1.88 8.54 15.07", "Co 1.88 -1.00 15.31", "Si 1.88 4.76 15.47", "Si 0.00 2.98 15.78", "Si 1.88 1.20 16.22", "Co 3.76 8.74 16.26", "Co 0.00 5.18 16.66", "Si 0.00 -0.70 16.67", "Si 3.76 10.89 17.10", "Co 0.00 1.44 17.51", "Si 1.88 9.03 17.57", "Si 0.00 7.17 17.91", "Si 1.88 5.41 18.04", "Co 1.88 11.16 18.38", "Si 0.00 3.57 18.39", "Si 1.88 1.71 18.82", "Co 1.88 7.42 19.20", "Si 0.00 -0.12 19.22", "Si 3.76 11.40 19.68", "Co 1.88 3.86 19.70", "Si 1.88 9.57 20.09", "Si 0.00 7.71 20.52", "Co 1.88 0.12 20.53", "Si 1.88 5.87 20.86", "Si 0.00 4.11 21.00", "Si 1.88 2.25 21.34", "Co 3.76 9.84 21.40", "Si 0.00 0.39 21.81", "Si 1.88 -1.44 22.24", "Co 0.00 6.10 22.24", "Co 0.00 2.54 22.64", "Si 1.88 10.08 22.69", "Si 0.00 8.30 23.12", "Si 1.88 6.52 23.43", "Co 0.00 -1.14 23.60", "Si 1.88 2.74 23.84", "Si 0.00 4.54 23.87", "Si 0.00 0.98 24.33", "Co 1.88 8.50 24.45", "Si 1.88 -0.80 24.88", "Si 1.88 10.72 25.09", "Co 1.88 4.17 25.66", "Co 1.88 1.41 25.69", "Si 0.00 8.08 26.05", "Si 0.00 2.90 26.08", "Si 0.00 5.52 26.19"]}, "notes_on_the_results": {"doubts": ["So one of another composition may be lower.", "The grains are distorted even in their middles (an atom's neighbours lie up to 0.16 Å from their places), so the two boundaries interact. ", "Its other forms may differ from it only in their grains' thickness."]}, "run_times": ["search for the boundary's low forms, on the learned potential NEP89 (in LAMMPS) and the learned potential PET-MAD, 4 runs: 1,051 to 1,568 s each on 16 vCPUs (AMD EPYC).", "r²SCAN relaxation of the bulk, in our DFT code (3 atoms): 19 s on 16 vCPUs (AMD EPYC).", "r²SCAN relaxation of one form of the boundary, with single points of it and of the perfect crystal, in our DFT code (210 atoms): 583 s on 32 vCPUs (AMD EPYC).", "r²SCAN relaxation of one form of the boundary, with single points of it and of the perfect crystal, in our DFT code, 4 runs (102 to 105 atoms): 480 to 651 s each on 16 vCPUs (AMD EPYC).", "r²SCAN single points of the bicrystal and the perfect crystal, in our DFT code, 3 runs (102 to 210 atoms): 1,465 to 2,634 s each on 32 vCPUs (AMD EPYC).", "search for the weakest cut, on the learned potential PET-MAD, 2 runs (105 to 210 atoms): 124 to 225 s each on 16 vCPUs (AMD EPYC, Intel Xeon).", "r²SCAN relaxation and single point of the cleaved cell, in our DFT code, 2 runs (105 atoms): 1,153 to 1,678 s each on 32 vCPUs (AMD EPYC).", "search for the weakest cut, by annealing on broken bonds and then on the learned potential PET-MAD, 2 runs (105 to 210 atoms): 210 to 426 s each on 16 vCPUs (AMD EPYC, Intel Xeon).", "r²SCAN relaxation and single point of the cleaved cell, in our DFT code, 4 runs (57 to 105 atoms): 44 to 126 s each on one H100.", "PBEsol relaxation of the bulk, in our DFT code (3 atoms): 15 s on 16 vCPUs (AMD EPYC).", "PBEsol single points of the bicrystal and the perfect crystal, in our DFT code (105 atoms): 1,745 s on 16 vCPUs (AMD EPYC).", "PBEsol single point of the cleaved cell, in our DFT code (105 atoms): 24 s on one H100.", "RPBE relaxation of the bulk, in our DFT code (3 atoms): 15 s on 16 vCPUs (AMD EPYC).", "RPBE single points of the bicrystal and the perfect crystal, in our DFT code (105 atoms): 1,378 s on 16 vCPUs (AMD EPYC).", "RPBE single point of the cleaved cell, in our DFT code (105 atoms): 37 s on one H100.", "search for the perfect crystal's weakest flat cut, on the learned potential PET-MAD (57 atoms): 38 s on 8 vCPUs (Intel Xeon)."]}